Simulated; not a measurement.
{"formula": "Ti13Rh8Al9", "space_group": "R3m", "property": "magnetic ground state among collinear orders", "method": {"name": "r²SCAN", "program": "dft", "known_error": "On metals with no moment on V to Ni or in an f shell in our tests, it told rightly whether a magnet has a net moment or is an antiferromagnet in 4 of 7, gave moments to 7 of 18 that have no magnetic order, and made weak magnets' moments several times too large. Its competing phases and elements may have used any of our builds. Put on one zero, their energies agreed within 0.13 meV per atom in nine of ten, but about one magnetic run in fifty ended in another state."}, "notes": ["The moments are spins alone, and a site's is that within a sphere whose radius is about 0.4 of its atom's shortest bond.", "A label such as Ti1 counts that element's sites, in the structure's order.", "The polarisation is averaged over about 0.1 eV.", "r²SCAN can give a metal moments that are too large, or that the real one lacks, and can choose the wrong order."], "caution": "Some of these results are doubtful; see the notes after them.", "values": {"magnetic_order": "ferrimagnetic", "kind_of_order_is_decided_in_this_method": false, "net_moment_μB_per_formula_unit": 0.41, "magnetisation_T": 0.01, "site_moments_μB": {"Ti1": 0.06, "Ti2": [0.3, -0.06], "Ti3": [0.67, -0.67], "Ti4": [0.04, -0.12], "Ti5": [0.59, -0.6]}, "spin_polarisation_at_fermi_level_percent": 5, "list_of_orders": [{"order": "the ground state's order (spins opposed in 2/3 of the Ti5–Ti5 pairs at 3.48 Å, 1/3 of the Ti3–Ti5 pairs at 3.66 Å, all of the Ti2–Ti5 pairs at 4.88 Å and 1/3 of the Ti3–Ti5 pairs at 5.03 Å)", "energy_meV_per_magnetic_atom": -0.1}, {"order": "spins opposed in none of the Ti5–Ti5 pairs at 3.48 Å, all of the Ti3–Ti5 pairs at 3.66 Å and all at 5.03 Å (0.6 μB on only 2/3 of the Ti)", "energy_meV_per_magnetic_atom": 0}, {"order": "spins opposed in none of the Ti5–Ti5 pairs at 3.48 Å, all of the Ti3–Ti5 pairs at 3.66 Å and none at 5.03 Å (0.6 μB on only 2/3 of the Ti)", "energy_meV_per_magnetic_atom": 4.6}]}, "structure": {"cell": {"a": 8.664, "c": 21.33}, "sites": [["Ti", "3a", 0, 0, 0], ["Ti", "9b", 0.1239, 0.8761, 0.341], ["Ti", "9b", 0.1408, 0.8592, 0.6925], ["Ti", "9b", 0.1707, 0.8293, 0.8299], ["Ti", "9b", 0.1998, 0.8002, 0.2175], ["Rh", "3a", 0, 0, 0.1223], ["Rh", "3a", 0, 0, 0.6258], ["Rh", "9b", 0.1651, 0.8349, 0.9551], ["Rh", "9b", 0.1687, 0.8313, 0.4566], ["Al", "3a", 0, 0, 0.2414], ["Al", "3a", 0, 0, 0.4517], ["Al", "3a", 0, 0, 0.7768], ["Al", "9b", 0.1597, 0.8403, 0.0829], ["Al", "9b", 0.2096, 0.7904, 0.57]], "relaxed_in": "r²SCAN", "starting_structure": "a guess, made by putting other elements into another crystal's structure, and relaxing or resizing it with learned potentials"}, "ground_state": {"method": "r²SCAN", "program": "dft", "energy_above_hull_meV_per_atom": 0}, "notes_on_the_results": {"notes": ["By their coarse meshes of k-points, the list's energies can be several meV off.", "The magnetic order is undecided, since the lowest states are too close to rank with confidence. One of them has a net moment of 0.8 μB per formula unit, and the values are for another. Spins are opposed in 2/3 of the Ti5–Ti5 pairs at 3.47 Å and in 1/3 of the Ti3–Ti5 pairs at 3.66 Å.", "This is the lowest state found from 14 collinear starts. The list's distances and energies, per magnetic atom, are from rougher runs with fewer k-points, on the structure relaxed from parallel spins. With the two compared states relaxed and with the full k-points, this state lies 0.6 meV per magnetic atom below the state that parallel spins led to. Some spins of a parallel start turned over by themselves, so there is no relaxed parallel state to compare with. The list leaves out further states, from +6.2 up. The atoms that count as magnetic here are 46% of the Ti.", "In its magnetic order, a distortion shifts atoms by up to 0.01 Å, which is averaged out in the structure that is given.", "It isn't a half-metal: the majority spin has a gap of 0.07 eV, but the Fermi level lies 0.19 eV above it."]}}